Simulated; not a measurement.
{"series": "Reactions of Al(CH3)3 in the gas: insertion at Al–CH3", "what_changes": "the other molecule", "about": "These values are gathered from the members' own records, and the series may have further members that aren't given here. A pair of members is compared in the methods that have both. The methods disagree on it if two put it in opposite orders, each by more than any stated margin, and it's otherwise too close to tell if one is within that margin. Signs are counted likewise. A percentage is null where the mean size is within the margin. Agreement between methods doesn't show that they're right.", "quantities": [{"quantity": "the reaction's enthalpy at 298 K, in kJ/mol", "methods_and_checks": ["Single points in def2-TZVPD in PySCF, on ωB97X-D3(BJ) structures (or in a few cases ωB97X-V's) that the learned potential OrbMol-v2 proposed, with harmonic thermal terms. Each is one reaction of free molecules in the gas, which was listed by rule, and the pair may react faster in another way. Against measurements on small molecules, ωB97M-V missed three of our five marks. Its reaction enthalpies are off by 7 kJ/mol on average (8%) in 27 cases with no transition metal, which passed, and by 20 (24%) in 14 with one, which missed. Its 16 rates of abstraction are off threefold on average, which passed. Its 12 other rates are off twentyfold, and their changes between like cases by 106%, which missed. The worst are its only two of transition metals: Ti(NMe2)4 with NH3 is ten million times too slow, for no known reason, and Fe(CO)4 with H2, which changes spin, 20,000 times too fast. Its 20 activation energies are off by 7 kJ/mol (42%), which missed. In that order CCSD(T), which lacks that Ti case, is off by 6%, 16%, elevenfold, eightfold and 21%. Four more cases have no calculated rate. Nearly all the rates are of silanes and germanes, and none is of Mo, W, Ru, Rh or Ir, nor of an exchange between centres, a silylation, an addition to an oxo or a transfer of O."], "members": [{"member": "Al(CH3)3 + SiCl2 → Al(SiCl2CH3)(CH3)2", "note": "Its own record has doubts.", "ωB97M-V": -142.1, "PW6B95-D3(BJ)": -153.3, "PBE0-D3(BJ)": -171.8, "r²SCAN-D4": -167.6}, {"member": "Al(CH3)3 + SiF2 → Al(SiF2CH3)(CH3)2", "note": "Its own record has doubts.", "ωB97M-V": -116.0, "PW6B95-D3(BJ)": -132.2, "PBE0-D3(BJ)": -149.3, "r²SCAN-D4": -149.2}, {"member": "Al(CH3)3 + SiH2 → Al(SiH2CH3)(CH3)2", "note": "Its own record has doubts.", "ωB97M-V": -208.1, "PW6B95-D3(BJ)": -224.8, "PBE0-D3(BJ)": -240.4, "r²SCAN-D4": -240.7}, {"member": "Al(CH3)3 + SiHCl → Al(SiHClCH3)(CH3)2", "note": "Its own record has doubts.", "ωB97M-V": -180.9, "PW6B95-D3(BJ)": -195.5, "PBE0-D3(BJ)": -208.3, "r²SCAN-D4": -209.3}], "agreement": {"margin": 4.0, "all methods": {"on_each_member's_sign": {"agree": 4, "disagree": 0}, "on_each_pair's_order": {"agree": 6, "disagree": 0}}, "PW6B95-D3(BJ) against ωB97M-V": {"on_each_member's_sign": {"agree": 4, "disagree": 0}, "on_each_pair's_order": {"agree": 6, "disagree": 0}, "mean_difference": -14.7, "mean_absolute_difference_as_percent_of_the_mean_size": 9.1, "mean_absolute_difference_in_changes_between_members_as_percent_of_their_mean_size": 5.7}, "PBE0-D3(BJ) against ωB97M-V": {"on_each_member's_sign": {"agree": 4, "disagree": 0}, "on_each_pair's_order": {"agree": 6, "disagree": 0}, "mean_difference": -30.7, "mean_absolute_difference_as_percent_of_the_mean_size": 19.0, "mean_absolute_difference_in_changes_between_members_as_percent_of_their_mean_size": 6.4}, "r²SCAN-D4 against ωB97M-V": {"on_each_member's_sign": {"agree": 4, "disagree": 0}, "on_each_pair's_order": {"agree": 6, "disagree": 0}, "mean_difference": -29.9, "mean_absolute_difference_as_percent_of_the_mean_size": 18.5, "mean_absolute_difference_in_changes_between_members_as_percent_of_their_mean_size": 8.7}}}]}